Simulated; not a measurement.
{"formula": "Y5Sb2P", "space_group": "Pnma", "property": "orbital make-up of the electronic states", "method": {"name": "r²SCAN+rVV10, with Löwdin's projections of the states", "program": "our DFT code", "known_error": "In our tests on 61 crystals, our DFT code and VASP agreed within 0.05 eV on a centre and 1 point on a share nine times in ten, but another choice of orbitals often changes a share by 10 to 60% of itself, and typically moves a centre by 0.1 eV, or by 0.3 for an early metal's d and 0.7 for a metal's p."}, "notes": ["Our DFT code projects the states on free atoms' orbitals, made orthogonal by Löwdin's method, and our own script averages over energy, so counts and shares are approximate.", "A shell's centre is the mean energy of the middle 80% of its filled states, over all its element's atoms, and its marks are the means around their 10% and 90% points. Its count includes its share of the bonds, so a formally empty shell has one too.", "Energies are from the Fermi level, and states are counted down to −17 eV. A shell may have gaps between its marks, so its centre is a mean and needn't be a level. Weight in a distant band can pull a mark far out, and the centre too.", "Densities of states are of both spins, and are converged to about 5%, except beside narrow peaks and in dips. Those at the Fermi level are averaged over about 0.1 eV, so beside a steep edge they take in its tail.", "The rest of the states lies in shells that aren't named, such as most elements' outer s, or in no orbital, as between the atoms. Most metals' empty p shells aren't projected on, so their neighbours' counts and shares take in part of that weight.", "The d shell of Y is wide enough to take in part of the neighbours' states, so its weight in the filled states and at the Fermi level can be too high.", "These states are calculated without spin–orbit coupling, which would split Sb 5p."], "values": {"filled_shells": {"Y 4d": {"electrons_per_atom": 2.2, "centre_eV": -1.99, "lower_mark_eV": null, "upper_mark_eV": -0.2}, "Sb 5s": {"electrons_per_atom": 1.5, "centre_eV": -9.91, "lower_mark_eV": -10.3, "upper_mark_eV": -9.2}, "Sb 5p": {"electrons_per_atom": 3.8, "centre_eV": -3.14, "lower_mark_eV": -4.5, "upper_mark_eV": -2.2}, "P 3p": {"electrons_per_atom": 3.8, "centre_eV": -3.42, "lower_mark_eV": -4.4, "upper_mark_eV": -2.5}}, "states_at_the_fermi_level_per_eV_per_atom": 0.52, "mean_states_per_eV_per_atom_in_ranges_from_the_fermi_level": {"−1.5 to 0 eV": 0.5, "−0.3 to 0 eV": 0.7, "0 to 0.3 eV": 0.61, "0 to 1.5 eV": 0.68}, "shares_at_the_fermi_level_percent": {"Y 4d": 86, "Sb 5p": 3, "P 3p": 2, "the rest": 9}, "states_at_the_fermi_level_per_eV_per_atom_of_its_element": {"Y 4d": 0.72, "Sb 5s": 0.005, "Sb 5p": 0.058, "P 3p": 0.068}}, "structure": {"cell": {"a": 11.984, "b": 8.814, "c": 7.924}, "sites": [["Y", "4c", -0.0003, 0.25, 0.0375], ["Y", "4c", 0.2067, 0.25, 0.3524], ["Y", "4c", 0.2979, 0.25, 0.8719], ["Y", "8d", 0.0657, 0.0452, 0.6862], ["Sb", "8d", 0.1725, 0.5089, 0.0765], ["P", "4c", 0.4878, 0.25, 0.0678]], "relaxed_in": "r²SCAN+rVV10", "starting_structure": "a guess, made by putting other elements into another crystal's structure, and relaxing or resizing it with learned potentials"}, "ground_state": {"method": "r²SCAN+rVV10", "program": "our DFT code", "energy_above_hull_meV_per_atom": 0, "magnetic_order": "none"}, "notes_on_the_results": {"notes": ["Part of Y 4d lies far down, among the s bands, which pull its lower mark down to −6.6 eV, so that isn't given as a value.", "Within 1.5 eV of the Fermi level the density of states, per eV and atom and averaged over about 0.1 eV, is highest (1.14) at −0.40 eV. It stays above half of that from −0.78 to −0.03 eV. Unaveraged, it is under 0.002, as in a gap or a very light band, from about −1.57 to −1.07 eV."]}, "run_times": {"this_property": ["Our DFT code, r²SCAN+rVV10 single point with density of states (32 atoms, 60 k-points, 432-point k-mesh for the density of states): 4.9 min on 16 vCPUs (Intel Xeon)."]}}